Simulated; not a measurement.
{"material": "P6₃/mmc Nb₂AlC(0001) on C2/m As₂Te₃(100)", "family": "metals on semiconductors and insulators", "design": {"substrate": "As2Te3", "film": "Nb2AlC", "fit": 1}, "method": "One abrupt interface between two stoichiometric slabs in vacuum, at 0 K, with the film strained to the substrate. Indices are on the axes of each space group's standard setting. Each crystal was relaxed beforehand in r²SCAN+rVV10 in VASP. The learned potential PET-MAD ranked its faces and endings, and with D3 chose the arrangement, and but for magnetic metals and some other magnets set the film's thinning and inner displacements and each slab's far face, which DFT holds as they are. r²SCAN+rVV10 in our DFT code (PAW, 480 eV, dipole correction) relaxed up to 6 Å on each side of the interface, and the same atoms of each slab alone, for up to three pairs of endings. The values are those of the pair with the highest work of separation less the cost of its two cuts, which is the potential's less what the bare slabs gain in DFT. Band edges are those of the unstrained bulk crystals in HSE06, plus any spin–orbit shift from r²SCAN in VASP, lined up by the atoms' potentials in each slab's middle, and followed to the interface along any field there.", "check_against_measurements": {"summary": "The barriers were compared with published measurements on 249 pairs, whatever face was measured and with a pair's two barriers related by its measured gap, and were 0.45 eV off for electrons and 0.53 for holes (root mean square), with the largest misses on wide gaps. Their differences between two substrates under one metal beat predicting none, though for electrons only narrowly without the gaps of over 5 eV, but those between two metals on one substrate didn't: they were 0.44 eV off against 0.38, though 70% of those measured at 0.2 eV or more had the right sign. The works were compared with those of 62 pairs, mostly from liquid drops on ceramics or glass and then raised by 28% (the median by which the solid metals' calculated surface energies exceed their liquids' measured surface tensions), and were 0.76 J/m² too high on average, most of all on nitrides, SiC and diamond, and their differences were worse than predicting none (1.04 against 0.54 J/m²). The dipole is unchecked. Where two metals' barriers were calculated to differ by 0.65 eV or more, the measured difference was typically a third of that, so a ranking of metals is the calculation's, and may not hold in real contacts. The 25 electron barriers that were calculated at 0.6 eV or less, with 1.5 eV or more for holes, were 0.5 eV too low on average. About a fifth of the library was added after this comparison: most of its magnets, ordered alloys and semimetals, every crystal of over 24 atoms, and those with Pr, Nd or a noble gas. Eleven electron barriers with those metals, seven of them Cr's, were then 0.77 eV off, or 0.43 without Cr on BN, which was 2.2 eV too low. Three more were stopped unfinished.", "properties": {"electron barrier": {"bar": "missed, with an error in a change of substrate of 0.63 eV, against a bar of 0.40 and 1.31 for predicting no change", "least_change_taken_as_resolved": "0.65 eV"}, "hole barrier": {"bar": "missed, with an error in a change of substrate of 0.80 eV, against a bar of 0.40 and 1.71 for predicting no change", "least_change_taken_as_resolved": "0.8 eV"}}, "failed": {"a barrier's change between two metals on one substrate": "an error of 0.44 eV, against a bar of 0.40 and 0.38 for predicting no change", "work of separation": "an error in a change of 1.04 J/m², against a bar of 0.45 and 0.54 for predicting no change"}}, "known_limit": "Against measurements of liquid metals on crystals with a gap, this method's works of separation did worse than predicting no change. They are those of ideal, clean faces, and can be many times the measured ones, above all on diamond, SiC and nitrides. Our DFT code often warns that a k-mesh, which is shifted off Γ, lacks the crystal's symmetry. For 107 bulk crystals with that warning, the HSE06 gaps were within 0.1 eV of VASP's. Its effect on the slabs is untested.", "warnings": ["Spin–orbit coupling may close or invert As₂Te₃'s gap, which these edges don't allow for, so they may be out by a few tenths of an eV.", "Nothing tests how far the two crystals would react in time, or whether this interface could be grown. Other faces, endings or oxygen contents can give very different values."], "caution": "Some of these results are doubtful; see the notes after them.", "substrate": {"formula": "As2Te3", "space_group": "C2/m", "lattice_lengths_A": [14.653, 4.022, 10.022], "face": "(100)", "cells_in_the_ending": 1, "outer_planes_before_relaxing": "Te, AsTe at 1.3 Å, AsTe at 2.6 Å", "on_the_relaxed_bare_face": "each element's outermost atom lies at a depth of 0.0 Å for Te and 1.2 Å for As", "hse06_gap_eV": 0.67, "r2scan_rvv10_gap_without_spin_orbit_coupling_eV": 0.57, "spin_orbit_coupling_included": true, "bare_ionisation_energy_eV": 4.88, "bare_electron_affinity_eV": 4.22}, "film": {"formula": "Nb2AlC", "space_group": "P6_3/mmc", "lattice_lengths_A": [3.097, 3.097, 13.922], "face": "(0001)", "cells_in_the_ending": 1, "outer_planes_before_relaxing": "Nb, C at 1.3 Å, Nb at 2.5 Å", "on_the_relaxed_bare_face": "each element's outermost atom lies at a depth of 0.0 Å for Nb, 1.2 Å for C and 4.7 Å for Al", "note": "The lattice lengths are the unstrained crystal's, and the bare levels the strained film's.", "bare_work_function_eV": 4.87}, "fit": "10 cells of Nb₂AlC(0001) on 2 of As₂Te₃(100), with [5-4-10] along [010], in 80.6 Å² and 160 atoms; the film is strained by +1.4% and −4.3% in the plane and +1.4% along its normal", "values": {"electron_barrier_eV": 0.52, "hole_barrier_eV": 0.14, "work_of_separation_J_per_m2": 3.16, "shortest_distance_across_A": 2.59, "interface_dipole_eV": 0.13}, "standard_errors": {}, "definitions": {"electron_barrier_eV": "The substrate's conduction edge less the Fermi level.", "hole_barrier_eV": "The Fermi level less the substrate's valence edge.", "work_of_separation_J_per_m2": "The energy to part the interface into two relaxed slabs, with the film still strained.", "shortest_distance_across_A": "The shortest distance between an atom of the substrate and one of the film.", "interface_dipole_eV": "How far joining raises the film's levels against the substrate's, from where a common vacuum level puts them."}, "search": ["the learned potential PET-MAD, with D3's dispersion, relaxed 32 placings of 2 pairs of endings, and has a work of separation of 3.40 J/m² for this one", "As₂Te₃ ends, before relaxing and in one cell of its face, in Te, AsTe at 1.3 Å, AsTe at 2.6 Å", "Nb₂AlC ends, before relaxing and in one cell of its face, in Nb, C at 1.3 Å, Nb at 2.5 Å"], "other_endings": [], "bonding": "shortest distance across 2.59 Å (Nb–As, the film's atom first); contacts within 1.17 times their covalent radii and 0.7 Å of both atoms' shortest: Nb–As 7.4 per nm² at 2.59–2.82 Å, Nb–Te 14.9 per nm² at 2.71–3.11 Å", "structure": {"cell_A": [[-8.043, 0.0, 0.0], [-4.022, -10.022, 0.0], [0.0, 0.0, 56.0]], "symbols": "Te As Te As Te Te As Te As Te Te As Te As Te Te As Te As Te Te As Te As Te Te As Te As Te Te As Te As Te Te As Te As Te Te As Te As Te Te As Te As Te Te As Te As Te Te As Te As Te Te As Te As Te Te As Te As Te Te As Te As Te Te As Te As Te Al Nb C Nb Al Nb C Nb Al Nb C Nb Al Nb C Nb Al Nb C Nb Al Nb C Nb Al Nb C Nb Al Nb C Nb Al Nb C Nb Al Nb C Nb Al Nb C Nb Al Nb C Nb Al Nb C Nb Al Nb C Nb Al Nb C Nb Al Nb C Nb Al Nb C Nb Al Nb C Nb Al Nb C Nb Al Nb C Nb", "substrate_atoms": 80, "positions_from_the_learned_potential_A": [[-6.03, -4.89, 6.74], [-8.04, -3.52, 7.94], [-4.03, -8.19, 8.16], [-6.04, -6.54, 9.28], [-6.04, -1.24, 9.59], [-4.02, -4.66, 10.31], [-8.05, -9.42, 10.62], [-6.04, -7.76, 11.74], [-6.03, -2.47, 11.91], [-8.04, -1.06, 13.12], [-4.02, -5.41, 14.11], [-6.03, -4.0, 15.32], [-6.03, -8.72, 15.5], [-4.02, -7.07, 16.61], [-4.02, -1.84, 16.88], [-6.03, -5.22, 17.66], [-6.03, -10.01, 17.93], [-4.02, -8.36, 19.04], [-4.02, -3.06, 19.22], [-6.03, -1.66, 20.42], [-6.03, -6.0, 21.42], [-8.04, -4.59, 22.62], [-4.02, -9.32, 22.8], [-6.03, -7.67, 23.91], [-6.03, -2.43, 24.18], [-4.02, -5.81, 24.97], [-8.04, -0.58, 25.24], [-6.03, -8.95, 26.34], [-6.03, -3.65, 26.52], [-8.04, -2.25, 27.73], [-4.02, -6.59, 28.72], [-6.02, -5.18, 29.72], [-1.94, -0.09, 29.84], [-3.99, -8.02, 30.98], [-3.94, -2.76, 31.99], [-5.88, -6.24, 32.12], [-5.3, -0.55, 32.3], [-3.92, -9.48, 35.22], [-4.99, -6.28, 35.45], [-6.18, -2.49, 35.2], [-2.01, -4.89, 6.74], [-4.02, -3.52, 7.94], [-8.05, -8.19, 8.16], [-10.06, -6.54, 9.28], [-2.02, -1.24, 9.59], [-8.05, -4.66, 10.31], [-4.03, -9.42, 10.62], [-10.06, -7.76, 11.74], [-2.01, -2.47, 11.91], [-4.02, -1.06, 13.12], [-8.04, -5.41, 14.11], [-2.01, -4.0, 15.32], [-10.05, -8.72, 15.5], [-8.04, -7.07, 16.61], [-8.04, -1.84, 16.88], [-10.05, -5.22, 17.66], [-10.05, -10.01, 17.93], [-8.04, -8.36, 19.04], [-8.04, -3.06, 19.22], [-2.01, -1.66, 20.42], [-10.05, -6.0, 21.42], [-4.02, -4.59, 22.62], [-8.04, -9.32, 22.8], [-10.05, -7.67, 23.91], [-2.01, -2.43, 24.18], [-8.04, -5.81, 24.97], [-4.02, -0.58, 25.24], [-10.05, -8.95, 26.34], [-2.01, -3.65, 26.52], [-4.02, -2.25, 27.73], [-8.04, -6.59, 28.72], [-9.61, -5.09, 30.35], [-10.03, -9.94, 29.84], [-8.05, -8.69, 31.12], [-8.0, -3.44, 31.81], [-9.97, -6.75, 32.36], [-1.67, -1.45, 32.09], [-3.52, -0.09, 35.21], [-7.46, -5.84, 35.39], [-2.28, -4.19, 35.3], [-4.12, -9.64, 49.26], [-7.07, -0.98, 47.01], [-10.41, -9.34, 45.76], [-4.11, -9.69, 44.48], [-7.05, -1.02, 42.23], [-4.09, -9.68, 40.0], [-10.42, -9.33, 38.68], [-7.06, -0.99, 37.44], [-2.51, -1.63, 49.26], [-1.44, -2.98, 47.01], [-0.76, -1.32, 45.76], [-2.5, -1.67, 44.48], [-1.42, -3.02, 42.23], [-2.5, -1.64, 39.97], [-0.73, -1.28, 38.72], [-1.42, -2.94, 37.54], [-5.33, -0.62, 49.26], [-4.25, -1.98, 47.01], [-3.58, -0.32, 45.76], [-5.31, -0.67, 44.48], [-4.23, -2.02, 42.23], [-5.31, -0.67, 39.94], [-3.59, -0.32, 38.66], [-4.25, -1.97, 37.31], [-2.11, -4.63, 49.26], [-9.08, -5.99, 47.01], [-8.4, -4.33, 45.76], [-2.09, -4.68, 44.48], [-9.06, -6.03, 42.23], [-2.09, -4.66, 39.99], [-8.39, -4.33, 38.68], [-9.08, -5.96, 37.44], [-4.92, -3.63, 49.26], [-3.85, -4.99, 47.01], [-3.17, -3.33, 45.76], [-4.91, -3.67, 44.48], [-3.83, -5.03, 42.23], [-4.9, -3.66, 39.96], [-3.16, -3.29, 38.68], [-3.85, -4.99, 37.49], [-7.74, -2.63, 49.26], [-6.67, -3.99, 47.01], [-5.99, -2.33, 45.76], [-7.73, -2.67, 44.48], [-6.65, -4.02, 42.23], [-7.7, -2.67, 39.96], [-5.96, -2.34, 38.67], [-6.63, -4.03, 37.4], [-4.52, -6.64, 49.26], [-3.45, -7.99, 47.01], [-2.77, -6.34, 45.76], [-4.51, -6.68, 44.48], [-3.43, -8.03, 42.23], [-4.52, -6.67, 40.0], [-2.78, -6.3, 38.74], [-3.48, -7.96, 37.47], [-7.34, -5.63, 49.26], [-6.26, -6.99, 47.01], [-5.59, -5.33, 45.76], [-7.32, -5.68, 44.48], [-6.24, -7.03, 42.23], [-7.35, -5.67, 40.01], [-5.61, -5.34, 38.75], [-6.29, -6.98, 37.57], [-6.93, -8.64, 49.26], [-5.86, -10.0, 47.01], [-5.18, -8.34, 45.76], [-6.92, -8.69, 44.48], [-1.82, -0.01, 42.23], [-6.92, -8.69, 39.98], [-5.17, -8.35, 38.74], [-5.84, -9.98, 37.43], [-9.75, -7.64, 49.26], [-8.68, -9.0, 47.01], [-8.0, -7.34, 45.76], [-9.74, -7.68, 44.48], [-8.66, -9.03, 42.23], [-9.76, -7.67, 39.98], [-8.05, -7.34, 38.73], [-8.67, -8.98, 37.46]], "relaxed_positions_A": [[-6.03, -4.89, 6.74], [-8.04, -3.52, 7.94], [-4.03, -8.19, 8.16], [-6.04, -6.54, 9.28], [-6.04, -1.24, 9.59], [-4.02, -4.66, 10.31], [-8.05, -9.42, 10.62], [-6.04, -7.76, 11.74], [-6.03, -2.47, 11.91], [-8.04, -1.06, 13.12], [-4.02, -5.41, 14.11], [-6.03, -4.0, 15.32], [-6.03, -8.72, 15.5], [-4.02, -7.07, 16.61], [-4.02, -1.84, 16.88], [-6.03, -5.22, 17.66], [-6.03, -10.01, 17.93], [-4.02, -8.36, 19.04], [-4.02, -3.06, 19.22], [-6.03, -1.66, 20.42], [-6.03, -6.0, 21.42], [-8.04, -4.59, 22.62], [-4.02, -9.32, 22.8], [-6.03, -7.67, 23.91], [-6.03, -2.43, 24.18], [-4.02, -5.81, 24.97], [-8.04, -0.58, 25.24], [-6.03, -8.95, 26.34], [-6.03, -3.65, 26.52], [-8.04, -2.25, 27.73], [-4.02, -6.59, 28.72], [-6.04, -5.19, 29.76], [-1.94, -0.07, 29.77], [-4.01, -8.01, 30.95], [-3.93, -2.7, 31.94], [-5.89, -6.27, 32.15], [-5.31, -0.52, 32.3], [-4.01, -9.67, 35.21], [-4.71, -6.55, 35.41], [-6.09, -2.56, 35.19], [-2.01, -4.89, 6.74], [-4.02, -3.52, 7.94], [-8.05, -8.19, 8.16], [-10.06, -6.54, 9.28], [-2.02, -1.24, 9.59], [-8.05, -4.66, 10.31], [-4.03, -9.42, 10.62], [-10.06, -7.76, 11.74], [-2.01, -2.47, 11.91], [-4.02, -1.06, 13.12], [-8.04, -5.41, 14.11], [-2.01, -4.0, 15.32], [-10.05, -8.72, 15.5], [-8.04, -7.07, 16.61], [-8.04, -1.84, 16.88], [-10.05, -5.22, 17.66], [-10.05, -10.01, 17.93], [-8.04, -8.36, 19.04], [-8.04, -3.06, 19.22], [-2.01, -1.66, 20.42], [-10.05, -6.0, 21.42], [-4.02, -4.59, 22.62], [-8.04, -9.32, 22.8], [-10.05, -7.67, 23.91], [-2.01, -2.43, 24.18], [-8.04, -5.81, 24.97], [-4.02, -0.58, 25.24], [-10.05, -8.95, 26.34], [-2.01, -3.65, 26.52], [-4.02, -2.25, 27.73], [-8.04, -6.59, 28.72], [-9.63, -5.1, 30.35], [-10.1, -9.95, 29.83], [-8.09, -8.68, 31.06], [-8.02, -3.45, 31.8], [-9.97, -6.77, 32.34], [-1.66, -1.42, 32.01], [-3.58, 0.0, 35.19], [-7.5, -5.74, 35.39], [-2.32, -4.13, 35.23], [-4.15, -9.67, 49.25], [-7.1, -1.0, 47.0], [-10.44, -9.37, 45.75], [-4.13, -9.71, 44.47], [-7.08, -1.04, 42.22], [-4.13, -9.69, 39.96], [-10.45, -9.35, 38.69], [-7.09, -0.98, 37.44], [-2.54, -1.65, 49.25], [-1.47, -3.01, 47.0], [-0.79, -1.35, 45.75], [-2.53, -1.69, 44.47], [-1.45, -3.04, 42.22], [-2.54, -1.65, 39.96], [-0.77, -1.29, 38.71], [-1.49, -2.94, 37.52], [-5.35, -0.65, 49.25], [-4.28, -2.0, 47.0], [-3.6, -0.35, 45.75], [-5.34, -0.69, 44.47], [-4.26, -2.04, 42.22], [-5.34, -0.68, 39.95], [-3.63, -0.31, 38.68], [-4.3, -1.95, 37.3], [-2.14, -4.66, 49.25], [-9.11, -6.01, 47.0], [-8.43, -4.35, 45.75], [-2.12, -4.7, 44.47], [-9.09, -6.05, 42.22], [-2.15, -4.67, 39.97], [-8.46, -4.33, 38.69], [-9.12, -5.97, 37.41], [-4.95, -3.65, 49.25], [-3.88, -5.01, 47.0], [-3.2, -3.35, 45.75], [-4.94, -3.7, 44.47], [-3.86, -5.05, 42.22], [-4.93, -3.68, 39.94], [-3.2, -3.3, 38.66], [-3.86, -5.01, 37.42], [-7.77, -2.65, 49.25], [-6.7, -4.01, 47.0], [-6.02, -2.35, 45.75], [-7.75, -2.7, 44.47], [-6.68, -4.05, 42.22], [-7.75, -2.66, 39.96], [-5.99, -2.32, 38.68], [-6.72, -3.98, 37.45], [-4.55, -6.66, 49.25], [-3.48, -8.02, 47.0], [-2.8, -6.36, 45.75], [-4.54, -6.7, 44.47], [-3.46, -8.06, 42.22], [-4.56, -6.68, 39.97], [-2.83, -6.32, 38.69], [-3.52, -7.98, 37.44], [-7.37, -5.66, 49.25], [-6.29, -7.02, 47.0], [-5.62, -5.36, 45.75], [-7.35, -5.7, 44.47], [-6.27, -7.05, 42.22], [-7.38, -5.68, 39.96], [-5.63, -5.33, 38.7], [-6.33, -6.94, 37.47], [-6.96, -8.66, 49.25], [-5.89, -10.02, 47.0], [-5.21, -8.36, 45.75], [-6.95, -8.71, 44.47], [-1.85, -0.04, 42.22], [-6.95, -8.68, 39.95], [-5.22, -8.34, 38.68], [-5.88, -10.0, 37.42], [-9.78, -7.66, 49.25], [-8.71, -9.02, 47.0], [-8.03, -7.36, 45.75], [-9.76, -7.71, 44.47], [-8.69, -9.06, 42.22], [-9.79, -7.67, 39.95], [-8.06, -7.33, 38.7], [-8.72, -8.99, 37.47]], "largest_force_eV_per_A": 0.041}, "notes_on_the_results": {"warnings": ["The joined cell has rearranged, moving an atom of As in As₂Te₃ by 2.9 Å, and another search could end elsewhere.", "The crystals have begun to react or mix, and the values include that. These atoms have lost at least half of their shortest bonds to their own crystal, and are bonded to the other: 3 Te of As₂Te₃ (from As to Nb) and 1 As of As₂Te₃ (from Te to Nb)."]}, "run_times": ["structure search with the learned potential PET-MAD and D3 (160 atoms): 411 s on 16 vCPUs (AMD EPYC).", "r²SCAN+rVV10 potentials and edges of a bulk crystal in our DFT code (10 atoms): 6 s on 16 vCPUs (AMD EPYC).", "HSE06 band edges of a bulk crystal in our DFT code (10 atoms): 19 s on 16 vCPUs (AMD EPYC).", "r²SCAN+rVV10 relaxation of a slab in our DFT code, 3 runs (80 to 160 atoms): 67 to 1,464 s each on 16 vCPUs (Intel Xeon).", "r²SCAN+rVV10 single point of a slab in our DFT code, 3 runs (80 to 160 atoms): 84 to 620 s each on 16 vCPUs (AMD EPYC, Intel Xeon)."]}